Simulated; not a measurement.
{"series": "Rh clusters on bare β-Mo₂N(001)", "what_changes": "the number of atoms", "about": "These values are gathered from the members' own records, and the series may have further members that aren't given here. A pair of members is compared in the methods that have both. The methods disagree on it if two put it in opposite orders, each by more than any stated margin, and it's otherwise too close to tell if one is within that margin. Signs are counted likewise. A percentage is null where the mean size is within the margin. Agreement between methods doesn't show that they're right.", "quantities": [{"quantity": "heaped less flat, for the whole cluster (positive if flat is lower), in eV", "methods_and_checks": ["Slab DFT in our DFT code, on the lowest flat and heaped clusters that a search with learned potentials and DFT found. Each semilocal method relaxed those, and any hybrid's or VASP's values are single points. A positive binding is a gain. One that breaks or much stretches a bond of the slab counts as reacted, and is used only where no other was found, or where most clusters react. A cluster is heaped if an atom sits on top of others, or stands over 1.2 Å above one and clearly further from the slab, so an upright one counts. Any other is called flat, and can be tilted, puckered or even three-dimensional. Either may be a saddle. This method missed our own marks against measurements. In r²SCAN+rVV10, dimers' binding on metals had a median error of 47% (0.09 eV; always guessing the measured median gives 34%), too strong in 6 of 14, with the right sign in 10 of 11 changes over 0.1 eV. Lone atoms' binding, nearly all on metals, had a median error of 26% (0.53 eV; always guessing the measured median gives 15%), too strong in 21 of 26, with the right sign in 48 of 62 changes over 0.1 eV. Whether the flat cluster of six is the lower gave the observed wetting in 50 of 59 pairs, and wrongly said 'wets' in 9 and 'does not wet' in 0, while guessing that metals alone are wetted gets 50. No nitride, silica or passivated face was among these. The search can miss a form's lowest cluster, and the slab, its mesh or a sheet's cell can be too small. A search of twice the effort from another seed, on 25 random pairs whose surface mostly stays intact, ended over 0.1 eV lower for 8 of 129 structures and as much higher for 1 (by at most 1.2 eV, or 11% of that one's binding against free atoms). It found 6 forms that the first hadn't, and missed 3. With a denser mesh (and a metal one layer thicker) or a wider sheet, the binding per atom of 12 clusters of four against free atoms moved by at most 0.09 eV (2%). Heaped less flat moved by at most 0.11 eV (10% of its mean size), but for one case whose new search missed the lowest heap, by 2.0 eV."], "members": [{"member": "2 atoms", "note": "A reacted structure lies 1.0 eV lower in PBEsol. Its own record lists doubts.", "PBEsol": 2.38, "r²SCAN+rVV10": 2.15, "RPBE": 1.71}, {"member": "4 atoms", "note": "Its own record lists doubts.", "PBEsol": 1.08, "r²SCAN+rVV10": 0.98, "RPBE": 0.84}, {"member": "5 atoms", "note": "Its own record lists doubts.", "PBEsol": 0.95, "r²SCAN+rVV10": 0.94, "RPBE": 0.83}, {"member": "6 atoms", "note": "Its flat form's atoms differ in height by 0.8 Å, so that form isn't a level layer. Its own record lists doubts.", "PBEsol": 0.38, "r²SCAN+rVV10": 0.27, "RPBE": -0.08}], "agreement": {"margin": 0.05, "all methods": {"on_each_member's_sign": {"agree": 3, "disagree": 1}, "on_each_pair's_order": {"agree": 5, "disagree": 0, "too_close_to_tell": 1}}, "r²SCAN+rVV10 against PBEsol": {"on_each_member's_sign": {"agree": 4, "disagree": 0}, "on_each_pair's_order": {"agree": 5, "disagree": 0, "too_close_to_tell": 1}, "mean_difference": -0.113, "mean_absolute_difference_as_percent_of_the_mean_size": 9.4, "mean_absolute_difference_in_changes_between_members_as_percent_of_their_mean_size": 10.9}, "RPBE against PBEsol": {"on_each_member's_sign": {"agree": 3, "disagree": 1}, "on_each_pair's_order": {"agree": 5, "disagree": 0, "too_close_to_tell": 1}, "mean_difference": -0.372, "mean_absolute_difference_as_percent_of_the_mean_size": 31.1, "mean_absolute_difference_in_changes_between_members_as_percent_of_their_mean_size": 30.5}}}, {"quantity": "binding of the last atom, against a lone adatom, in eV", "methods_and_checks": ["Slab DFT in our DFT code, on the lowest flat and heaped clusters that a search with learned potentials and DFT found. Each semilocal method relaxed those, and any hybrid's or VASP's values are single points. A positive binding is a gain. One that breaks or much stretches a bond of the slab counts as reacted, and is used only where no other was found, or where most clusters react. A cluster is heaped if an atom sits on top of others, or stands over 1.2 Å above one and clearly further from the slab, so an upright one counts. Any other is called flat, and can be tilted, puckered or even three-dimensional. Either may be a saddle. This method missed our own marks against measurements. In r²SCAN+rVV10, dimers' binding on metals had a median error of 47% (0.09 eV; always guessing the measured median gives 34%), too strong in 6 of 14, with the right sign in 10 of 11 changes over 0.1 eV. Lone atoms' binding, nearly all on metals, had a median error of 26% (0.53 eV; always guessing the measured median gives 15%), too strong in 21 of 26, with the right sign in 48 of 62 changes over 0.1 eV. Whether the flat cluster of six is the lower gave the observed wetting in 50 of 59 pairs, and wrongly said 'wets' in 9 and 'does not wet' in 0, while guessing that metals alone are wetted gets 50. No nitride, silica or passivated face was among these. The search can miss a form's lowest cluster, and the slab, its mesh or a sheet's cell can be too small. A search of twice the effort from another seed, on 25 random pairs whose surface mostly stays intact, ended over 0.1 eV lower for 8 of 129 structures and as much higher for 1 (by at most 1.2 eV, or 11% of that one's binding against free atoms). It found 6 forms that the first hadn't, and missed 3. With a denser mesh (and a metal one layer thicker) or a wider sheet, the binding per atom of 12 clusters of four against free atoms moved by at most 0.09 eV (2%). Heaped less flat moved by at most 0.11 eV (10% of its mean size), but for one case whose new search missed the lowest heap, by 2.0 eV."], "members": [{"member": "2 atoms", "note": "A reacted structure lies 1.0 eV lower in PBEsol. Its own record lists doubts.", "PBEsol": -0.61, "r²SCAN+rVV10": -0.59, "RPBE": -0.8}, {"member": "3 atoms", "note": "A reacted structure lies 0.8 eV lower in PBEsol. Its own record lists doubts.", "PBEsol": 0.38, "r²SCAN+rVV10": 0.31, "RPBE": 0.22}, {"member": "4 atoms", "note": "Its own record lists doubts.", "PBEsol": 0.42, "r²SCAN+rVV10": 0.39, "RPBE": 0.21}, {"member": "5 atoms", "note": "Its own record lists doubts.", "PBEsol": 0.25, "r²SCAN+rVV10": 0.32, "RPBE": 0.23}, {"member": "6 atoms", "note": "Its flat form's atoms differ in height by 0.8 Å, so that form isn't a level layer. Its own record lists doubts.", "PBEsol": -0.21, "r²SCAN+rVV10": -0.27, "RPBE": -0.6}], "agreement": {"margin": 0.05, "all methods": {"on_each_member's_sign": {"agree": 5, "disagree": 0}, "on_each_pair's_order": {"agree": 7, "disagree": 0, "too_close_to_tell": 3}}, "r²SCAN+rVV10 against PBEsol": {"on_each_member's_sign": {"agree": 5, "disagree": 0}, "on_each_pair's_order": {"agree": 8, "disagree": 0, "too_close_to_tell": 2}, "mean_difference": -0.014, "mean_absolute_difference_as_percent_of_the_mean_size": 13.4, "mean_absolute_difference_in_changes_between_members_as_percent_of_their_mean_size": 13.6}, "RPBE against PBEsol": {"on_each_member's_sign": {"agree": 5, "disagree": 0}, "on_each_pair's_order": {"agree": 7, "disagree": 0, "too_close_to_tell": 3}, "mean_difference": -0.194, "mean_absolute_difference_as_percent_of_the_mean_size": 51.9, "mean_absolute_difference_in_changes_between_members_as_percent_of_their_mean_size": 29.8}}}, {"quantity": "energy per atom over the bulk metal, in eV", "methods_and_checks": ["Slab DFT in our DFT code, on the lowest flat and heaped clusters that a search with learned potentials and DFT found. Each semilocal method relaxed those, and any hybrid's or VASP's values are single points. A positive binding is a gain. One that breaks or much stretches a bond of the slab counts as reacted, and is used only where no other was found, or where most clusters react. A cluster is heaped if an atom sits on top of others, or stands over 1.2 Å above one and clearly further from the slab, so an upright one counts. Any other is called flat, and can be tilted, puckered or even three-dimensional. Either may be a saddle. This method missed our own marks against measurements. In r²SCAN+rVV10, dimers' binding on metals had a median error of 47% (0.09 eV; always guessing the measured median gives 34%), too strong in 6 of 14, with the right sign in 10 of 11 changes over 0.1 eV. Lone atoms' binding, nearly all on metals, had a median error of 26% (0.53 eV; always guessing the measured median gives 15%), too strong in 21 of 26, with the right sign in 48 of 62 changes over 0.1 eV. Whether the flat cluster of six is the lower gave the observed wetting in 50 of 59 pairs, and wrongly said 'wets' in 9 and 'does not wet' in 0, while guessing that metals alone are wetted gets 50. No nitride, silica or passivated face was among these. The search can miss a form's lowest cluster, and the slab, its mesh or a sheet's cell can be too small. A search of twice the effort from another seed, on 25 random pairs whose surface mostly stays intact, ended over 0.1 eV lower for 8 of 129 structures and as much higher for 1 (by at most 1.2 eV, or 11% of that one's binding against free atoms). It found 6 forms that the first hadn't, and missed 3. With a denser mesh (and a metal one layer thicker) or a wider sheet, the binding per atom of 12 clusters of four against free atoms moved by at most 0.09 eV (2%). Heaped less flat moved by at most 0.11 eV (10% of its mean size), but for one case whose new search missed the lowest heap, by 2.0 eV."], "members": [{"member": "2 atoms", "note": "A reacted structure lies 1.0 eV lower in PBEsol. Its own record lists doubts.", "PBEsol": 0.97, "r²SCAN+rVV10": 0.94, "RPBE": 0.79}, {"member": "3 atoms", "note": "A reacted structure lies 0.8 eV lower in PBEsol. Its own record lists doubts.", "PBEsol": 0.74, "r²SCAN+rVV10": 0.74, "RPBE": 0.58}, {"member": "4 atoms", "note": "Its own record lists doubts.", "PBEsol": 0.62, "r²SCAN+rVV10": 0.61, "RPBE": 0.48}, {"member": "5 atoms", "note": "Its own record lists doubts.", "PBEsol": 0.58, "r²SCAN+rVV10": 0.56, "RPBE": 0.42}, {"member": "6 atoms", "note": "Its flat form's atoms differ in height by 0.8 Å, so that form isn't a level layer. Its own record lists doubts.", "PBEsol": 0.63, "r²SCAN+rVV10": 0.62, "RPBE": 0.52}], "agreement": {"margin": 0.04, "all methods": {"on_each_member's_sign": {"agree": 5, "disagree": 0}, "on_each_pair's_order": {"agree": 8, "disagree": 0, "too_close_to_tell": 2}}, "r²SCAN+rVV10 against PBEsol": {"on_each_member's_sign": {"agree": 5, "disagree": 0}, "on_each_pair's_order": {"agree": 8, "disagree": 0, "too_close_to_tell": 2}, "mean_difference": -0.014, "mean_absolute_difference_as_percent_of_the_mean_size": 2.0, "mean_absolute_difference_in_changes_between_members_as_percent_of_their_mean_size": 7.8}, "RPBE against PBEsol": {"on_each_member's_sign": {"agree": 5, "disagree": 0}, "on_each_pair's_order": {"agree": 8, "disagree": 0, "too_close_to_tell": 2}, "mean_difference": -0.15, "mean_absolute_difference_as_percent_of_the_mean_size": 21.2, "mean_absolute_difference_in_changes_between_members_as_percent_of_their_mean_size": 17.8}}}]}